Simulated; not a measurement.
{"series": "Wet etching by water, helped by NH₃, with 3 further water molecules: M(OH)₂(H₂O)–NHM(OH)₂(H₂O)", "what_changes": "the element M", "about": "These values are gathered from the members' own records, and the series may have further members that aren't given here. A pair of members is compared in the methods that have both. The methods disagree on it if two put it in opposite orders, each by more than any stated margin, and it's otherwise too close to tell if one is within that margin. Signs are counted likewise. A percentage is null where the mean size is within the margin. Agreement between methods doesn't show that they're right.", "quantities": [{"quantity": "the free-energy barrier at 25 °C, in kJ/mol, as the largest rise from the separate reactants, their complex or an intermediate", "methods_and_checks": ["Each cluster is a free molecule, whose name gives the bond that breaks after a dash, or as atoms 1 and 2 of its SMILES, and one step's rate isn't a film's etch rate. The functionals' values are def2-TZVPD single points by PySCF 2.15.1, in SMD water unless another continuum is named, on B3LYP-D4's structures, which a learned potential proposed, and with B3LYP-D4's vibrations. Any CCSD(T) is Psi4 1.11's DLPNO, with MP2's correction to the basis limit and ωB97M-V's solvation. The separate reactants are the cluster alone, and the etchant with its waters, each at 1 mol/L but for water, which is pure. Every method's barrier is along the path whose top is the lowest found by ωB97M-V, though it may start from a minimum beside that path, and every method's highest free energy is on that same path, which needn't be the lowest by the other methods. These calculations missed their check against measurements. ωB97M-V's barriers are 13 kJ/mol (17%) off on average for molecules in water, and order 49 of 53 clearly different pairs rightly, but its differences are about as far off as the measured ones are large. Against films' etch rates it's 27 kJ/mol (30%) off for Si, Ge and their compounds, and 44 (54%) too low for metals' oxides. It orders only 24 of 35 clear pairs of films rightly, and wrongly makes nitride faster than silica in dilute HF, and Ge slower than Si in H₂O₂.", "A metal starts with at most four neighbours here, fewer than it has in many solids, and so may react far more easily than its film. Its levels include its uptake of water, which is taken to be fast, so they aren't like for like with a nonmetal's. It can take up only the case's own few waters, which it shares with any second metal, so it may still have too few.", "Water's own path also runs in such a bath, so a barrier above water's doesn't mean that this etchant slows the step."], "members": [{"member": "Al(OH)₂(H₂O)–NHAl(OH)₂(H₂O)", "note": "Hydrolysis. The cluster's form has NH₂(Al)(Al) and OH(Al) in place of the named form's NH(Al)(Al) and OH₂(Al), since none was found that is clearly lower by ωB97M-V.", "ωB97M-V": 47.0, "PBE0-D3(BJ)": 50.1, "r²SCAN-D4": 42.6, "LC-ωPBE-D3(BJ)": 52.2, "ωB97M-V in C-PCM": 36.1}, {"member": "Ga(OH)₂(H₂O)–NHGa(OH)₂(H₂O)", "note": "Hydrolysis. The cluster's form has NH₂(Ga)(Ga) and OH(Ga) in place of the named form's NH(Ga)(Ga) and OH₂(Ga), since none was found that is clearly lower by ωB97M-V.", "ωB97M-V": 65.1, "PBE0-D3(BJ)": 67.5, "r²SCAN-D4": 58.8, "LC-ωPBE-D3(BJ)": 70.2, "ωB97M-V in C-PCM": 54.1}], "agreement": {"margin": 4.0, "all methods": {"on_each_member's_sign": {"agree": 2, "disagree": 0}, "on_each_pair's_order": {"agree": 1, "disagree": 0}}, "PBE0-D3(BJ) against ωB97M-V": {"on_each_member's_sign": {"agree": 2, "disagree": 0}, "on_each_pair's_order": {"agree": 1, "disagree": 0}, "mean_difference": 2.75, "mean_absolute_difference_as_percent_of_the_mean_size": 4.9, "mean_absolute_difference_in_changes_between_members_as_percent_of_their_mean_size": 3.9}, "r²SCAN-D4 against ωB97M-V": {"on_each_member's_sign": {"agree": 2, "disagree": 0}, "on_each_pair's_order": {"agree": 1, "disagree": 0}, "mean_difference": -5.35, "mean_absolute_difference_as_percent_of_the_mean_size": 9.5, "mean_absolute_difference_in_changes_between_members_as_percent_of_their_mean_size": 10.5}, "LC-ωPBE-D3(BJ) against ωB97M-V": {"on_each_member's_sign": {"agree": 2, "disagree": 0}, "on_each_pair's_order": {"agree": 1, "disagree": 0}, "mean_difference": 5.15, "mean_absolute_difference_as_percent_of_the_mean_size": 9.2, "mean_absolute_difference_in_changes_between_members_as_percent_of_their_mean_size": 0.6}, "ωB97M-V in C-PCM against ωB97M-V": {"on_each_member's_sign": {"agree": 2, "disagree": 0}, "on_each_pair's_order": {"agree": 1, "disagree": 0}, "mean_difference": -10.9, "mean_absolute_difference_as_percent_of_the_mean_size": 19.5, "mean_absolute_difference_in_changes_between_members_as_percent_of_their_mean_size": 0.6}}}, {"quantity": "the path's highest free energy above the separate reactants at 25 °C, in kJ/mol", "methods_and_checks": ["Each cluster is a free molecule, whose name gives the bond that breaks after a dash, or as atoms 1 and 2 of its SMILES, and one step's rate isn't a film's etch rate. The functionals' values are def2-TZVPD single points by PySCF 2.15.1, in SMD water unless another continuum is named, on B3LYP-D4's structures, which a learned potential proposed, and with B3LYP-D4's vibrations. Any CCSD(T) is Psi4 1.11's DLPNO, with MP2's correction to the basis limit and ωB97M-V's solvation. The separate reactants are the cluster alone, and the etchant with its waters, each at 1 mol/L but for water, which is pure. Every method's barrier is along the path whose top is the lowest found by ωB97M-V, though it may start from a minimum beside that path, and every method's highest free energy is on that same path, which needn't be the lowest by the other methods. These calculations missed their check against measurements. ωB97M-V's barriers are 13 kJ/mol (17%) off on average for molecules in water, and order 49 of 53 clearly different pairs rightly, but its differences are about as far off as the measured ones are large. Against films' etch rates it's 27 kJ/mol (30%) off for Si, Ge and their compounds, and 44 (54%) too low for metals' oxides. It orders only 24 of 35 clear pairs of films rightly, and wrongly makes nitride faster than silica in dilute HF, and Ge slower than Si in H₂O₂.", "A metal starts with at most four neighbours here, fewer than it has in many solids, and so may react far more easily than its film. Its levels include its uptake of water, which is taken to be fast, so they aren't like for like with a nonmetal's. It can take up only the case's own few waters, which it shares with any second metal, so it may still have too few.", "Water's own path also runs in such a bath, so a barrier above water's doesn't mean that this etchant slows the step."], "members": [{"member": "Al(OH)₂(H₂O)–NHAl(OH)₂(H₂O)", "ωB97M-V": 22.5, "PBE0-D3(BJ)": 19.8, "r²SCAN-D4": 11.2, "LC-ωPBE-D3(BJ)": 28.3, "ωB97M-V in C-PCM": 8.7}, {"member": "Ga(OH)₂(H₂O)–NHGa(OH)₂(H₂O)", "ωB97M-V": 39.1, "PBE0-D3(BJ)": 34.4, "r²SCAN-D4": 24.1, "LC-ωPBE-D3(BJ)": 42.9, "ωB97M-V in C-PCM": 28.2}], "agreement": {"margin": 4.0, "all methods": {"on_each_member's_sign": {"agree": 2, "disagree": 0}, "on_each_pair's_order": {"agree": 1, "disagree": 0}}, "PBE0-D3(BJ) against ωB97M-V": {"on_each_member's_sign": {"agree": 2, "disagree": 0}, "on_each_pair's_order": {"agree": 1, "disagree": 0}, "mean_difference": -3.7, "mean_absolute_difference_as_percent_of_the_mean_size": 12.0, "mean_absolute_difference_in_changes_between_members_as_percent_of_their_mean_size": 12.0}, "r²SCAN-D4 against ωB97M-V": {"on_each_member's_sign": {"agree": 2, "disagree": 0}, "on_each_pair's_order": {"agree": 1, "disagree": 0}, "mean_difference": -13.2, "mean_absolute_difference_as_percent_of_the_mean_size": 42.7, "mean_absolute_difference_in_changes_between_members_as_percent_of_their_mean_size": 22.3}, "LC-ωPBE-D3(BJ) against ωB97M-V": {"on_each_member's_sign": {"agree": 2, "disagree": 0}, "on_each_pair's_order": {"agree": 1, "disagree": 0}, "mean_difference": 4.8, "mean_absolute_difference_as_percent_of_the_mean_size": 15.6, "mean_absolute_difference_in_changes_between_members_as_percent_of_their_mean_size": 12.0}, "ωB97M-V in C-PCM against ωB97M-V": {"on_each_member's_sign": {"agree": 2, "disagree": 0}, "on_each_pair's_order": {"agree": 1, "disagree": 0}, "mean_difference": -12.4, "mean_absolute_difference_as_percent_of_the_mean_size": 40.1, "mean_absolute_difference_in_changes_between_members_as_percent_of_their_mean_size": 17.5}}}]}